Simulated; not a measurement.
{"series": "Adsorption of the compounds MCl5 on α-cristobalite SiO₂(101) with 2.4 OSiMe₃ and 2.4 OH per nm²", "what_changes": "the central atom M", "about": "These values are gathered from the members' own records, and the series may have further members that aren't given here. A pair of members is compared in the methods that have both. The methods disagree on it if two put it in opposite orders, each by more than any stated margin, and it's otherwise too close to tell if one is within that margin. Signs are counted likewise. A percentage is null where the mean size is within the margin. Agreement between methods doesn't show that they're right.", "quantities": [{"quantity": "adsorption energy, in eV", "methods_and_checks": ["Plane-wave PAW DFT, with one adsorbate in a periodic slab's cell. A learned potential proposed the poses, r²SCAN+rVV10 relaxed the best, and the other functionals took its lowest structure, which they relaxed again on metals and left as it was elsewhere, so another form may be lower in them. Each value is for the lowest structure found in which the adsorbate stays whole, counted from the clean slab and the free adsorbate, and is negative for binding. A member that reacted in every start, or in effect in its lowest structure, is missing. Reactions weren't searched for and no barrier was calculated, so a member with no remark on a lower product may be only metastable too. Members can also differ in their cell, as each one's coverage shows, and unlike surfaces in their slab's thickness and in how fully they're ended."], "members": [{"member": "NbCl5", "note": "0.6 per nm²; Nb bonded to the surface's O at 2.33 Å, hydrogen-bonded, reaching below the outermost atoms; its class is unchecked against measurements; its own record has a doubt", "r²SCAN+rVV10": -0.84, "rev-vdW-DF2": -0.59, "RPBE-D3": -0.43, "HSE06-D3": -0.91, "ωB97M-V": -1.01}, {"member": "MoCl5", "note": "0.6 per nm²; Mo bonded to the surface's O at 2.30 Å, hydrogen-bonded, reaching below the outermost atoms; its class is unchecked against measurements; its own record has a doubt", "r²SCAN+rVV10": -0.81, "rev-vdW-DF2": -0.57, "RPBE-D3": -0.45, "HSE06-D3": -0.91, "ωB97M-V": -0.94}, {"member": "TaCl5", "note": "0.6 per nm²; Ta bonded to the surface's O at 2.28 Å, hydrogen-bonded, reaching below the outermost atoms; its class is unchecked against measurements; its own record has a doubt", "r²SCAN+rVV10": -0.9, "rev-vdW-DF2": -0.63, "RPBE-D3": -0.51, "HSE06-D3": -1.0, "ωB97M-V": -1.09}, {"member": "WCl5", "note": "0.6 per nm²; W bonded to the surface's O at 2.27 Å, hydrogen-bonded, reaching below the outermost atoms; its class is unchecked against measurements; its own record has a doubt", "r²SCAN+rVV10": -0.89, "rev-vdW-DF2": -0.64, "RPBE-D3": -0.56, "HSE06-D3": -1.02, "ωB97M-V": -1.05}], "agreement": {"margin": 0.05, "all methods": {"on_each_member's_sign": {"agree": 4, "disagree": 0}, "on_each_pair's_order": {"agree": 2, "disagree": 0, "too_close_to_tell": 4}}, "rev-vdW-DF2 against r²SCAN+rVV10": {"on_each_member's_sign": {"agree": 4, "disagree": 0}, "on_each_pair's_order": {"agree": 2, "disagree": 0, "too_close_to_tell": 4}, "mean_difference": 0.253, "mean_absolute_difference_as_percent_of_the_mean_size": 29.4, "mean_absolute_difference_in_changes_between_members_as_percent_of_their_mean_size": 28.1}, "RPBE-D3 against r²SCAN+rVV10": {"on_each_member's_sign": {"agree": 4, "disagree": 0}, "on_each_pair's_order": {"agree": 3, "disagree": 0, "too_close_to_tell": 3}, "mean_difference": 0.372, "mean_absolute_difference_as_percent_of_the_mean_size": 43.3, "mean_absolute_difference_in_changes_between_members_as_percent_of_their_mean_size": 84.4}, "HSE06-D3 against r²SCAN+rVV10": {"on_each_member's_sign": {"agree": 4, "disagree": 0}, "on_each_pair's_order": {"agree": 3, "disagree": 0, "too_close_to_tell": 3}, "mean_difference": -0.1, "mean_absolute_difference_as_percent_of_the_mean_size": 11.6, "mean_absolute_difference_in_changes_between_members_as_percent_of_their_mean_size": 56.2}, "ωB97M-V against r²SCAN+rVV10": {"on_each_member's_sign": {"agree": 4, "disagree": 0}, "on_each_pair's_order": {"agree": 3, "disagree": 0, "too_close_to_tell": 3}, "mean_difference": -0.163, "mean_absolute_difference_as_percent_of_the_mean_size": 18.9, "mean_absolute_difference_in_changes_between_members_as_percent_of_their_mean_size": 59.4}}}]}